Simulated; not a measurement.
{"formula": "CmH2I", "space_group": "R-3m", "property": "effective masses", "method": {"name": "r²SCAN+rVV10 without spin–orbit coupling or phonons, as the bare bands' conductivity masses, averaged over each edge's carriers at 300 K", "program": "The DFT code and BoltzTraP2 26.3.1", "known_error": "We have no test on magnets or on bands as narrow as its electrons', whose masses depend strongly on the functional, and whose real carriers often hop as small polarons."}, "notes": ["A carrier's mass is the harmonic mean over directions.", "The distance to the next band is the least at one k-point, among the states within 0.1 eV of the edge.", "The masses are averaged over magnetic domains.", "The moments are held in their order, which a real crystal may have lost at 300 K. Another order, even of nearly the same energy, can halve or double a heavy mass.", "In reality an actinide's 5f bands are much changed by spin–orbit coupling and by correlation, which are left out, so the figures for any edge that is made of them are only a rough guide.", "The remaining notes are on the crystal's structure and ground state.", "Nearly all the compounds of Cm from which the hull is built are copies of like elements' compounds, so a missing competing phase is likelier than usual.", "The gap in r²SCAN+rVV10 is typically 20 to 30% too narrow, by our tests.", "r²SCAN+rVV10 can choose the wrong magnetic order, or give one to a crystal that really has none."], "structure": {"cell": {"a": 3.925, "c": 33.4}, "sites": [["Cm", "6c", 0, 0, 0.1183], ["H", "6c", 0, 0, 0.1864], ["H", "6c", 0, 0, 0.4567], ["I", "6c", 0, 0, 0.2808]], "relaxed_in": "r²SCAN+rVV10", "starting_structure": "a guess, made by putting other elements into another crystal's structure, with its cell estimated from like compounds, by learned potentials and a fit to DFT's volumes"}, "values": {"electron_mass_mₑ": 3.7, "electron_masses_by_direction_mₑ": {"in the ab plane": 2.7, "along c": 14}, "electron_density_of_states_mass_mₑ": 7.1, "effective_density_of_conduction_states_at_300_K_per_cm3": 4.7e+20, "distance_to_the_next_conduction_band_of_its_spin_eV": 0.0, "hole_mass_mₑ": 0.91, "hole_masses_by_direction_mₑ": {"in the ab plane": 0.62, "along c": 15}, "hole_density_of_states_mass_mₑ": 1.3, "effective_density_of_valence_states_at_300_K_per_cm3": 3.5e+19, "distance_to_the_next_valence_band_of_its_spin_eV": 0.73}, "ground_state": {"method": "r²SCAN+rVV10", "program": "dft", "energy_above_hull_meV_per_atom": 0, "magnetic_order": "antiferromagnetic"}, "notes_on_the_results": {"notes": ["The magnetic cell is twice as large as the crystal's primitive cell. That folds the bands, so the next band can be the same one, brought from another wavevector."]}, "run_times": {"this_property": ["r²SCAN+rVV10 single point with band energies, 6 runs (16 atoms, 196 k-points, spin-polarised): from 19 s (bands at 1 k-point) to 2.7 min (bands at 284 k-points) on 16 vCPUs, summing to 7.5 min.", "BoltzTraP2, band interpolation and Boltzmann transport (16 atoms, 14 bands, 561 irreducible k-points): 7 s on 4 vCPUs (AMD EPYC).", "Together these used 2.0 vCPU-hours."]}}